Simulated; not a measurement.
{"subject": "a clean grain boundary", "material": "WC (WC type)", "boundary": "(33-62) twin boundary", "method": "Plane-wave PAW DFT in our DFT code, at 0 K, without vibrations or spin–orbit coupling. The cell is a periodic bicrystal of 104 atoms, with two equivalent boundaries about 12 Å apart. r²SCAN relaxed its atoms (to 0.01 eV/Å, from a shaken start in place of the program's test for saddles) and its third vector, with the other two held at r²SCAN's bulk lattice. The boundary's energy is the bicrystal's excess over the perfect crystal, on the same k-points in the plane. The work of separation is the energy to part one boundary into two faces in the same repeat, so it has no plastic work and no larger reconstruction. The faces are as the cut leaves them, and may keep part of the boundary. r²SCAN relaxed the faces on a coarser mesh, and their energy is on the bicrystal's. The values in PBEsol and RPBE are single points on r²SCAN's structures, scaled evenly to each method's own bulk volume. The bicrystal's mesh has 80 k-points, a Gaussian smearing of 0.15 eV is extrapolated to none, and the smooth cutoff's middle is 450 eV in r²SCAN, 450 eV in PBEsol and 450 eV in RPBE. The search for lower electronic states was on for these energies.", "search": "Potentials only proposed the structures. 3,454 trials, many with annealing, varied the grains' slide and the boundary's number of atoms, in repeats of up to 2 coincidence cells, at the crystal's own composition. Most ran on the learned potential NEP89, and the learned potential PET-MAD ranked the best. The first two searches, which were independent, ended on the same energy. r²SCAN relaxed 4 candidates, and this is the lowest that ended soundly, or the simplest within 0.003 J/m² plus 0.7% of it. The cut is the weakest that the potential found among 101 flat and wavy ones, with the two weakest compared in r²SCAN.", "lab_check": "Our energies of conducting compounds' boundaries have no lab check, as we found no usable measurement.", "our_tests": "These are of samples from all our crystals. Of 62 boundaries searched again, about three times as long and from other seeds, 4 fell by 3 to 5% in energy and no other by over 1%. In 30, grains 1.7 times as thick changed the energy by 1.3% on average (at most 6.5%), and the excess volume by 0.03 Å (10% of its mean). Relaxing 13 again, with no symmetry and the program's own tolerances and test for saddles, left 12 within 0.5%, while one grain of the other transformed. On six, VASP's r²SCAN was within 3% of our DFT code's in the work of separation, and in the energy within 4%, or 0.003 J/m² for a twin of 0.02.", "doubts": ["Its work of separation is an upper bound, as a larger repeat or a further search may find a weaker cut."], "geometry": {"relation": "The upper grain is the lower one turned by 180° about the boundary's normal.", "disorientation_deg": 70, "lower_grain's_directions": {"x": "[1-100]", "y": "[11-2-9]"}, "r²SCAN_lattice_constants_A": [2.913, 2.913, 2.836], "in_series": ["twins by 180° on planes through [1-100], at 142° (twice the plane's angle to (0001))", "twins by 180° about the boundary's normal"]}, "boundary_energy_J_m2": {"r²SCAN": 4.068, "PBEsol": 4.129, "RPBE": 3.742}, "work_of_separation_J_m2": {"r²SCAN": 4.62, "PBEsol": 4.9, "RPBE": 3.86}, "agreement": "The methods agree on the sign of the boundary's energy, and span 10% of r²SCAN's value. The methods agree on the sign of the work of separation, and span 23% of r²SCAN's value.", "r²SCAN_plain_faces": {"about": "r²SCAN relaxed the perfect crystal's slab, 14 Å thick or more and in its smallest repeat, at the flat cut on this plane that the potential found weakest. Where the grains' planes differ, it's the mean of their two slabs. The work to those faces is the work of that cleaving less the boundary's energy.", "work_of_cleaving_the_perfect_crystal_J_m2": 8.75, "work_of_separation_to_those_faces_J_m2": 4.68}, "r²SCAN_form": {"about": "A bond joins unlike atoms within 2.75 Å, so any between like atoms go uncounted. An atom is disturbed if its nearest shells, of twelve or more atoms, lie, as a root mean square, over a tenth of the shortest bond from their places in either grain. A hole's radius is the distance from its middle to the nearest nucleus. Counts are for one boundary.", "excess_volume_A3_per_A2": 0.29, "repeat_in_coincidence_cells": 1, "repeat's_area_A2": 45.4, "the_boundary's_plane_is": "no mirror or glide plane", "disturbed_atoms_per_nm2": 52.9, "net_bonds_missing_per_nm2": 17.6, "bonds_cut_in_separation_per_nm2": 13.2, "shortest_distances_A": {"bicrystal": {"C–C": 2.75, "C–W": 2.03, "W–W": 2.59}, "bulk": {"C–C": 2.84, "C–W": 2.2, "W–W": 2.84}}, "roomiest_hole's_radius_A": {"bicrystal": 1.93, "bulk": 1.82}}, "r²SCAN_sites": {"about": "The 12 most disturbed of the boundary's unlike sites, and then the bulk's.", "columns": ["element", "height_over_the_boundary_A", "in_each_repeat", "bonds", "shortest_bond_A", "mean_bond_A", "voronoi_volume_A3", "bader_charge_e"], "rows": [["W", 1.37, 2, 5, 2.03, 2.13, 10.4, 1.51], ["W", 0.73, 2, 5, 2.05, 2.19, 11.8, 1.46], ["C", 1.67, 2, 6, 2.11, 2.26, 11.3, -1.47], ["C", 0.98, 2, 5, 2.05, 2.11, 10.4, -1.48], ["C", 0.04, 2, 4, 2.03, 2.11, 12.2, -1.24], ["W", 0.42, 2, 5, 2.11, 2.23, 11.7, 1.1], ["C", 1.35, 2, 5, 2.14, 2.18, 11.2, -1.36], ["W", 2.25, 2, 5, 2.11, 2.17, 11.4, 1.33], ["W", 2.65, 2, 6, 2.13, 2.2, 10.4, 1.58], ["C", 3.1, 2, 6, 2.15, 2.2, 10.6, -1.5], ["C", 2.27, 2, 6, 2.17, 2.19, 10.3, -1.48], ["W", 1.76, 2, 6, 2.12, 2.17, 10.1, 1.54], ["W", "bulk", null, 6, 2.2, 2.2, 10.4, 1.49], ["C", "bulk", null, 6, 2.2, 2.2, 10.4, -1.49]]}, "r²SCAN_other_forms": [{"repeat_in_coincidence_cells": 1, "boundary_energy_J_m2": 4.142, "excess_volume_A3_per_A2": 0.3}, {"repeat_in_coincidence_cells": 2, "boundary_energy_J_m2": 4.152, "excess_volume_A3_per_A2": 0.34}], "r²SCAN_structure": {"about": "The relaxed bicrystal, in Cartesian Å. One boundary lies at z = 12.23, and the other at about 0.", "cell": [[5.045, 0.0, 0.0], [0.0, 8.992, 0.0], [0.0, 0.0, 24.461]], "atoms": ["C 0.25 4.68 0.04", "W 3.66 3.30 0.42", "W 1.19 6.46 0.73", "C 0.20 2.03 0.98", "C 2.80 5.04 1.35", "W 3.66 0.67 1.37", "C 0.15 8.18 1.67", "W 1.12 3.78 1.76", "W 3.64 6.87 2.25", "C 2.77 2.43 2.27", "W 1.12 1.07 2.65", "C 0.27 5.57 2.69", "C 2.81 8.72 3.10", "W 3.64 4.22 3.15", "W 1.11 7.37 3.54", "C 0.29 2.87 3.60", "C 2.80 6.04 4.07", "W 3.64 1.55 4.07", "C 0.29 0.20 4.47", "W 1.11 4.70 4.52", "W 3.64 7.85 4.97", "C 2.80 3.36 4.99", "W 1.12 2.01 5.42", "C 0.28 6.51 5.42", "C 2.80 0.66 5.89", "W 3.64 5.17 5.90", "W 1.12 8.32 6.33", "C 0.28 3.83 6.35", "C 2.80 6.98 6.81", "W 3.64 2.49 6.81", "C 0.28 1.14 7.24", "W 1.12 5.64 7.26", "W 3.64 8.79 7.71", "C 2.81 4.30 7.76", "W 1.12 2.95 8.16", "C 0.27 7.45 8.16", "C 2.81 1.63 8.63", "W 3.63 6.12 8.69", "W 1.12 0.27 9.08", "C 0.28 4.77 9.13", "C 2.79 7.91 9.55", "W 3.64 3.43 9.58", "C 0.25 2.07 9.96", "W 1.12 6.62 9.98", "W 3.64 0.71 10.47", "C 2.67 5.31 10.56", "W 1.14 3.83 10.86", "C 0.27 8.44 10.88", "C 2.72 2.47 11.25", "W 3.71 7.02 11.50", "W 1.14 1.19 11.82", "C 2.77 8.81 12.19", "C 4.80 4.31 12.27", "W 1.38 5.69 12.65", "W 3.85 2.53 12.96", "C 4.84 6.96 13.21", "C 2.25 3.95 13.58", "W 1.39 8.32 13.60", "C 4.89 0.81 13.90", "W 3.93 5.21 13.99", "W 1.41 2.12 14.48", "C 2.28 6.56 14.50", "W 3.93 7.92 14.88", "C 4.77 3.42 14.92", "C 2.24 0.28 15.33", "W 1.41 4.77 15.38", "W 3.94 1.62 15.77", "C 4.76 6.12 15.83", "C 2.25 2.96 16.30", "W 1.40 7.45 16.30", "C 4.76 8.79 16.71", "W 3.93 4.29 16.75", "W 1.40 1.14 17.20", "C 2.24 5.63 17.22", "W 3.92 6.98 17.65", "C 4.77 2.48 17.65", "C 2.24 8.33 18.12", "W 1.40 3.82 18.13", "W 3.93 0.68 18.56", "C 4.77 5.16 18.58", "C 2.24 2.01 19.04", "W 1.40 6.51 19.04", "C 4.77 7.86 19.47", "W 3.92 3.35 19.49", "W 1.41 0.20 19.94", "C 2.23 4.70 19.99", "W 3.92 6.04 20.39", "C 4.77 1.54 20.39", "C 2.23 7.37 20.86", "W 1.41 2.88 20.92", "W 3.93 8.72 21.31", "C 4.76 4.22 21.36", "C 2.25 1.08 21.78", "W 1.40 5.57 21.81", "C 4.80 6.92 22.19", "W 3.93 2.38 22.21", "W 1.40 8.28 22.70", "C 2.37 3.68 22.79", "W 3.91 5.17 23.09", "C 4.77 0.55 23.11", "C 2.32 6.53 23.48", "W 1.33 1.97 23.73", "W 3.90 7.80 24.05", "C 2.28 0.19 24.42"]}, "notes_on_the_results": {"doubts": ["In r²SCAN the cleaved cell is spin-polarised."]}, "run_times": ["search for the boundary's low forms, on the learned potential NEP89 (in LAMMPS) and the learned potential PET-MAD, 4 runs: 1,081 to 1,534 s each on 16 vCPUs (AMD EPYC, Intel Xeon).", "r²SCAN relaxation of the bulk, in our DFT code (2 atoms): 23 s on 16 vCPUs (AMD EPYC).", "r²SCAN relaxation of one form of the boundary, with single points of it and of the perfect crystal, in our DFT code, 3 runs (104 atoms): 422 to 518 s each on 16 vCPUs (AMD EPYC, Intel Xeon).", "r²SCAN relaxation of one form of the boundary, with single points of it and of the perfect crystal, in our DFT code (208 atoms): 1,201 s on 32 vCPUs (Intel Xeon).", "r²SCAN single points of the bicrystal and the perfect crystal, in our DFT code (104 atoms): 2,131 s on 32 vCPUs (Intel Xeon).", "search for the weakest cut, on the learned potential PET-MAD (104 atoms): 155 s on 16 vCPUs (AMD EPYC).", "r²SCAN relaxation and single point of the cleaved cell, in our DFT code, 2 runs (104 atoms): 1,406 to 1,917 s each on 32 vCPUs (Intel Xeon).", "PBEsol relaxation of the bulk, in our DFT code (2 atoms): 26 s on 16 vCPUs (AMD EPYC).", "PBEsol single points of the bicrystal and the perfect crystal, in our DFT code (104 atoms): 30 s on one H100.", "PBEsol single point of the cleaved cell, in our DFT code (104 atoms): 47 s on one H100.", "RPBE relaxation of the bulk, in our DFT code (2 atoms): 22 s on 16 vCPUs (AMD EPYC).", "RPBE single points of the bicrystal and the perfect crystal, in our DFT code (104 atoms): 25 s on one H100.", "RPBE single point of the cleaved cell, in our DFT code (104 atoms): 30 s on one H100.", "r²SCAN single points of the bicrystal and the perfect crystal, in our DFT code, 2 runs (104 to 208 atoms): 42 to 130 s each on one H100.", "search for the perfect crystal's weakest flat cut, on the learned potential PET-MAD (62 atoms): 38 s on 8 vCPUs (AMD EPYC).", "r²SCAN relaxation and single point of the cleaved cell, in our DFT code (62 atoms): 60 s on one H100."]}